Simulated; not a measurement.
{"series": "In clusters on bare TiN(100)", "what_changes": "the number of atoms", "about": "These values are gathered from the members' own records, and the series may have further members that aren't given here. A pair of members is compared in the methods that have both. The methods disagree on it if two put it in opposite orders, each by more than any stated margin, and it's otherwise too close to tell if one is within that margin. Signs are counted likewise. A percentage is null where the mean size is within the margin. Agreement between methods doesn't show that they're right.", "quantities": [{"quantity": "binding of the last atom, against a lone adatom, in eV", "methods_and_checks": ["Slab DFT in our DFT code, on the lowest flat and heaped clusters that a search with learned potentials and DFT found. Each semilocal method relaxed those, and any hybrid's or VASP's values are single points. A positive binding is a gain. One that breaks or much stretches a bond of the slab counts as reacted, and is used only where no other was found, or where most clusters react. A cluster is heaped if an atom sits on top of others, or stands over 1.2 Å above one and clearly further from the slab, so an upright one counts. Any other is called flat, and can be tilted, puckered or even three-dimensional. Either may be a saddle. This method missed our own marks against measurements. In r²SCAN+rVV10, dimers' binding on metals had a median error of 47% (0.09 eV; always guessing the measured median gives 34%), too strong in 6 of 14, with the right sign in 10 of 11 changes over 0.1 eV. Lone atoms' binding, nearly all on metals, had a median error of 26% (0.53 eV; always guessing the measured median gives 15%), too strong in 21 of 26, with the right sign in 48 of 62 changes over 0.1 eV. Whether the flat cluster of six is the lower gave the observed wetting in 50 of 59 pairs, and wrongly said 'wets' in 9 and 'does not wet' in 0, while guessing that metals alone are wetted gets 50. No nitride, silica or passivated face was among these. The search can miss a form's lowest cluster, and the slab, its mesh or a sheet's cell can be too small. A search of twice the effort from another seed, on 25 random pairs whose surface mostly stays intact, ended over 0.1 eV lower for 8 of 129 structures and as much higher for 1 (by at most 1.2 eV, or 11% of that one's binding against free atoms). It found 6 forms that the first hadn't, and missed 3. With a denser mesh (and a metal one layer thicker) or a wider sheet, the binding per atom of 12 clusters of four against free atoms moved by at most 0.09 eV (2%). Heaped less flat moved by at most 0.11 eV (10% of its mean size), but for one case whose new search missed the lowest heap, by 2.0 eV."], "members": [{"member": "2 atoms", "r²SCAN+rVV10": 0.82, "RPBE": 0.71, "PBEsol": 0.82}, {"member": "3 atoms", "note": "Its own record lists doubts.", "r²SCAN+rVV10": 0.62, "RPBE": 0.59, "PBEsol": 0.67}, {"member": "4 atoms", "note": "Its own record lists doubts.", "r²SCAN+rVV10": 1.06, "RPBE": 0.95, "PBEsol": 1.11}, {"member": "5 atoms", "note": "Its own record lists doubts.", "r²SCAN+rVV10": 0.44, "RPBE": 0.4, "PBEsol": 0.48}, {"member": "6 atoms", "note": "Its own record lists doubts.", "r²SCAN+rVV10": 0.47, "RPBE": 0.44, "PBEsol": 0.5}], "agreement": {"margin": 0.05, "all methods": {"on_each_member's_sign": {"agree": 5, "disagree": 0}, "on_each_pair's_order": {"agree": 9, "disagree": 0, "too_close_to_tell": 1}}, "RPBE against r²SCAN+rVV10": {"on_each_member's_sign": {"agree": 5, "disagree": 0}, "on_each_pair's_order": {"agree": 9, "disagree": 0, "too_close_to_tell": 1}, "mean_difference": -0.064, "mean_absolute_difference_as_percent_of_the_mean_size": 9.4, "mean_absolute_difference_in_changes_between_members_as_percent_of_their_mean_size": 15.1}, "PBEsol against r²SCAN+rVV10": {"on_each_member's_sign": {"agree": 5, "disagree": 0}, "on_each_pair's_order": {"agree": 9, "disagree": 0, "too_close_to_tell": 1}, "mean_difference": 0.034, "mean_absolute_difference_as_percent_of_the_mean_size": 5.0, "mean_absolute_difference_in_changes_between_members_as_percent_of_their_mean_size": 7.5}}}, {"quantity": "heaped less flat, for the whole cluster (positive if flat is lower), in eV", "methods_and_checks": ["Slab DFT in our DFT code, on the lowest flat and heaped clusters that a search with learned potentials and DFT found. Each semilocal method relaxed those, and any hybrid's or VASP's values are single points. A positive binding is a gain. One that breaks or much stretches a bond of the slab counts as reacted, and is used only where no other was found, or where most clusters react. A cluster is heaped if an atom sits on top of others, or stands over 1.2 Å above one and clearly further from the slab, so an upright one counts. Any other is called flat, and can be tilted, puckered or even three-dimensional. Either may be a saddle. This method missed our own marks against measurements. In r²SCAN+rVV10, dimers' binding on metals had a median error of 47% (0.09 eV; always guessing the measured median gives 34%), too strong in 6 of 14, with the right sign in 10 of 11 changes over 0.1 eV. Lone atoms' binding, nearly all on metals, had a median error of 26% (0.53 eV; always guessing the measured median gives 15%), too strong in 21 of 26, with the right sign in 48 of 62 changes over 0.1 eV. Whether the flat cluster of six is the lower gave the observed wetting in 50 of 59 pairs, and wrongly said 'wets' in 9 and 'does not wet' in 0, while guessing that metals alone are wetted gets 50. No nitride, silica or passivated face was among these. The search can miss a form's lowest cluster, and the slab, its mesh or a sheet's cell can be too small. A search of twice the effort from another seed, on 25 random pairs whose surface mostly stays intact, ended over 0.1 eV lower for 8 of 129 structures and as much higher for 1 (by at most 1.2 eV, or 11% of that one's binding against free atoms). It found 6 forms that the first hadn't, and missed 3. With a denser mesh (and a metal one layer thicker) or a wider sheet, the binding per atom of 12 clusters of four against free atoms moved by at most 0.09 eV (2%). Heaped less flat moved by at most 0.11 eV (10% of its mean size), but for one case whose new search missed the lowest heap, by 2.0 eV."], "members": [{"member": "3 atoms", "note": "Its own record lists doubts.", "r²SCAN+rVV10": 0.91, "RPBE": 0.53, "PBEsol": 0.78}, {"member": "5 atoms", "note": "Its own record lists doubts.", "r²SCAN+rVV10": 0.33, "RPBE": 0.08, "PBEsol": 0.23}, {"member": "6 atoms", "note": "Its own record lists doubts.", "r²SCAN+rVV10": 0.27, "RPBE": 0.05, "PBEsol": 0.18}], "agreement": {"margin": 0.05, "all methods": {"on_each_member's_sign": {"agree": 2, "disagree": 0, "too_close_to_tell": 1}, "on_each_pair's_order": {"agree": 2, "disagree": 0, "too_close_to_tell": 1}}, "RPBE against r²SCAN+rVV10": {"on_each_member's_sign": {"agree": 2, "disagree": 0, "too_close_to_tell": 1}, "on_each_pair's_order": {"agree": 2, "disagree": 0, "too_close_to_tell": 1}, "mean_difference": -0.283, "mean_absolute_difference_as_percent_of_the_mean_size": 56.3, "mean_absolute_difference_in_changes_between_members_as_percent_of_their_mean_size": 25.0}, "PBEsol against r²SCAN+rVV10": {"on_each_member's_sign": {"agree": 3, "disagree": 0}, "on_each_pair's_order": {"agree": 2, "disagree": 0, "too_close_to_tell": 1}, "mean_difference": -0.107, "mean_absolute_difference_as_percent_of_the_mean_size": 21.2, "mean_absolute_difference_in_changes_between_members_as_percent_of_their_mean_size": 6.2}}}]}